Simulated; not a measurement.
{"material": "Fm-3m Yb(110) on F-43m GaN(110)", "family": "metals on semiconductors and insulators", "design": {"substrate": "GaN F-43m", "film": "Yb", "fit": 1}, "method": "One abrupt interface between two stoichiometric slabs in vacuum, at 0 K, with the film strained to the substrate. Indices are on the axes of each space group's standard setting. Each crystal was relaxed beforehand in r²SCAN+rVV10 in VASP. The learned potential PET-MAD ranked its faces and endings, and with D3 chose the arrangement, and but for magnetic metals and some other magnets set the film's thinning and inner displacements and each slab's far face, which DFT holds as they are. r²SCAN+rVV10 in our DFT code (PAW, 480 eV, dipole correction) relaxed up to 6 Å on each side of the interface, and the same atoms of each slab alone, for up to three pairs of endings. The values are those of the pair with the highest work of separation less the cost of its two cuts, which is the potential's less what the bare slabs gain in DFT. Band edges are those of the unstrained bulk crystals in HSE06, plus any spin–orbit shift from r²SCAN in VASP, lined up by the atoms' potentials in each slab's middle, and followed to the interface along any field there.", "check_against_measurements": {"summary": "The barriers were compared with published measurements on 249 pairs, whatever face was measured and with a pair's two barriers related by its measured gap, and were 0.45 eV off for electrons and 0.53 for holes (root mean square), with the largest misses on wide gaps. Their differences between two substrates under one metal beat predicting none, though for electrons only narrowly without the gaps of over 5 eV, but those between two metals on one substrate didn't: they were 0.44 eV off against 0.38, though 70% of those measured at 0.2 eV or more had the right sign. The works were compared with those of 62 pairs, mostly from liquid drops on ceramics or glass and then raised by 28% (the median by which the solid metals' calculated surface energies exceed their liquids' measured surface tensions), and were 0.76 J/m² too high on average, most of all on nitrides, SiC and diamond, and their differences were worse than predicting none (1.04 against 0.54 J/m²). The dipole is unchecked. Where two metals' barriers were calculated to differ by 0.65 eV or more, the measured difference was typically a third of that, so a ranking of metals is the calculation's, and may not hold in real contacts. The 25 electron barriers that were calculated at 0.6 eV or less, with 1.5 eV or more for holes, were 0.5 eV too low on average. About a fifth of the library was added after this comparison: most of its magnets, ordered alloys and semimetals, every crystal of over 24 atoms, and those with Pr, Nd or a noble gas. Eleven electron barriers with those metals, seven of them Cr's, were then 0.77 eV off, or 0.43 without Cr on BN, which was 2.2 eV too low. Three more were stopped unfinished.", "properties": {"electron barrier": {"bar": "missed, with an error in a change of substrate of 0.63 eV, against a bar of 0.40 and 1.31 for predicting no change", "least_change_taken_as_resolved": "0.65 eV"}, "hole barrier": {"bar": "missed, with an error in a change of substrate of 0.80 eV, against a bar of 0.40 and 1.71 for predicting no change", "least_change_taken_as_resolved": "0.8 eV"}}, "failed": {"a barrier's change between two metals on one substrate": "an error of 0.44 eV, against a bar of 0.40 and 0.38 for predicting no change", "work of separation": "an error in a change of 1.04 J/m², against a bar of 0.45 and 0.54 for predicting no change"}}, "warnings": ["Nothing tests how far the two crystals would react in time, or whether this interface could be grown. Other faces, endings or oxygen contents can give very different values."], "caution": "Some of these results are doubtful; see the notes after them.", "substrate": {"formula": "GaN", "space_group": "F-43m", "lattice_lengths_A": [4.497, 4.497, 4.497], "face": "(110)", "cells_in_the_ending": 1, "outer_planes_before_relaxing": "GaN, GaN at 1.6 Å", "on_the_relaxed_bare_face": "each element's outermost atom lies at a depth of 0.0 Å for N and 0.2 Å for Ga", "hse06_gap_eV": 3.0, "r2scan_rvv10_gap_without_spin_orbit_coupling_eV": 2.14, "spin_orbit_coupling_included": true, "bare_ionisation_energy_eV": 6.66, "bare_electron_affinity_eV": 3.66}, "film": {"formula": "Yb", "space_group": "Fm-3m", "lattice_lengths_A": [5.35, 5.35, 5.35], "face": "(110)", "cells_in_the_ending": 1, "outer_planes_before_relaxing": "Yb, Yb at 1.9 Å", "note": "The lattice lengths are the unstrained crystal's, and the bare levels the strained film's.", "bare_work_function_eV": 2.8}, "fit": "2 cells of Yb(110) on 3 of GaN(110), with [001] along [1-1-2], in 42.9 Å² and 86 atoms; the film is strained by +2.9% and +2.9% in the plane and −1.2% along its normal", "values": {"electron_barrier_eV": 1.25, "hole_barrier_eV": 1.76, "work_of_separation_J_per_m2": 2.47, "shortest_distance_across_A": 2.14, "interface_dipole_eV": -2.11}, "standard_errors": {}, "definitions": {"electron_barrier_eV": "The substrate's conduction edge less the Fermi level.", "hole_barrier_eV": "The Fermi level less the substrate's valence edge.", "work_of_separation_J_per_m2": "The energy to part the interface into two relaxed slabs, with the film still strained.", "shortest_distance_across_A": "The shortest distance between an atom of the substrate and one of the film.", "interface_dipole_eV": "How far joining raises the film's levels against the substrate's, from where a common vacuum level puts them."}, "search": ["the learned potential PET-MAD, with D3's dispersion, relaxed 32 placings, and has a work of separation of 1.88 J/m² for this one", "GaN ends, before relaxing and in one cell of its face, in GaN, GaN at 1.6 Å", "the potential has no spin, and was given Ca in place of Yb"], "other_endings": [], "bonding": "shortest distance across 2.14 Å (Yb–N, the film's atom first); contacts within 1.17 times their covalent radii and 0.7 Å of both atoms' shortest: Yb–N 7.0 per nm² at 2.14–2.24 Å, Yb–Ga 9.3 per nm² at 2.82–3.19 Å", "structure": {"cell_A": [[3.18, 4.497, 0.0], [-6.359, 4.497, 0.0], [0.0, 0.0, 44.8]], "symbols": "Ga N Ga N Ga N Ga N Ga N Ga N Ga N Ga N Ga N Ga N Ga N Ga N Ga N Ga N Ga N Ga N Ga N Ga N Ga N Ga N Ga N Ga N Ga N Ga N Ga N Ga N Ga N Ga N Ga N Ga N Ga N Ga N Ga N Ga N Ga N Ga N Yb Yb Yb Yb Yb Yb Yb Yb Yb Yb Yb Yb Yb Yb", "substrate_atoms": 72, "positions_from_the_learned_potential_A": [[-1.59, 6.96, 7.27], [-3.18, 3.36, 7.05], [-3.18, 4.51, 8.6], [-1.59, 5.61, 8.64], [-1.59, 6.75, 10.26], [-3.18, 7.88, 10.23], [-3.18, 4.5, 11.82], [-1.59, 5.62, 11.82], [-1.59, 6.74, 13.41], [-3.18, 7.87, 13.41], [-0.0, 4.5, 15.0], [-1.59, 5.62, 15.0], [-1.59, 6.74, 16.59], [-3.18, 3.37, 16.59], [-3.18, 4.5, 18.18], [-1.59, 5.62, 18.18], [-1.59, 6.74, 19.77], [-3.18, 7.87, 19.77], [-3.18, 4.49, 21.37], [-1.6, 5.62, 21.36], [-1.59, 6.71, 22.98], [-3.16, 7.88, 22.95], [-3.21, 4.45, 24.59], [-1.61, 5.6, 24.53], [1.59, 2.47, 7.27], [-3.18, 7.86, 7.05], [0.0, 0.02, 8.6], [-4.77, 5.61, 8.64], [1.59, 2.26, 10.26], [0.0, 3.38, 10.23], [0.0, 0.0, 11.82], [-4.77, 5.62, 11.82], [1.59, 2.25, 13.41], [0.0, 3.37, 13.41], [-3.18, 4.5, 15.0], [-4.77, 5.62, 15.0], [1.59, 2.25, 16.59], [-3.18, 7.87, 16.59], [0.0, 0.0, 18.18], [-4.77, 5.62, 18.18], [1.59, 2.25, 19.75], [-0.0, 3.37, 19.76], [0.0, 0.01, 21.33], [-4.76, 5.62, 21.34], [1.6, 2.28, 22.89], [-0.01, 3.36, 22.92], [0.07, 0.17, 24.4], [-4.72, 5.66, 24.48], [-1.59, 2.47, 7.27], [0.0, 3.36, 7.05], [0.0, 4.51, 8.6], [1.59, 5.61, 8.64], [-1.59, 2.26, 10.26], [-3.18, 3.38, 10.23], [-0.0, 4.5, 11.82], [-1.59, 1.12, 11.82], [-1.59, 2.25, 13.41], [-3.18, 3.37, 13.41], [3.18, 4.5, 15.0], [1.59, 5.62, 15.0], [-1.59, 2.25, 16.59], [-0.0, 3.37, 16.59], [-0.0, 4.5, 18.18], [-1.59, 1.12, 18.18], [-1.59, 2.25, 19.76], [-3.18, 3.37, 19.78], [-0.01, 4.51, 21.34], [1.59, 5.62, 21.34], [-1.61, 2.24, 22.93], [-3.19, 3.35, 22.97], [-0.03, 4.45, 24.54], [1.58, 5.58, 24.49], [0.58, 3.86, 37.75], [-2.6, 2.73, 35.85], [0.58, 3.86, 33.94], [-2.59, 2.74, 31.94], [0.7, 3.78, 29.68], [-1.54, 2.12, 26.47], [1.83, 2.71, 26.12], [-2.6, 6.11, 37.75], [-5.78, 4.98, 35.85], [-2.59, 6.11, 33.94], [-5.77, 4.98, 31.94], [-2.52, 6.05, 30.26], [-4.92, 4.4, 28.11], [-1.52, 5.61, 26.73]], "relaxed_positions_A": [[-1.59, 6.96, 7.27], [-3.18, 3.36, 7.05], [-3.18, 4.51, 8.6], [-1.59, 5.61, 8.64], [-1.59, 6.75, 10.26], [-3.18, 7.88, 10.23], [-3.18, 4.5, 11.82], [-1.59, 5.62, 11.82], [-1.59, 6.74, 13.41], [-3.18, 7.87, 13.41], [0.0, 4.5, 15.0], [-1.59, 5.62, 15.0], [-1.59, 6.74, 16.59], [-3.18, 3.37, 16.59], [-3.18, 4.5, 18.18], [-1.59, 5.62, 18.18], [-1.59, 6.74, 19.77], [-3.17, 7.87, 19.77], [-3.17, 4.49, 21.36], [-1.58, 5.61, 21.35], [-1.59, 6.73, 22.96], [-3.15, 7.88, 22.95], [-3.19, 4.39, 24.6], [-1.59, 5.61, 24.51], [1.59, 2.47, 7.27], [-3.18, 7.86, 7.05], [0.0, 0.02, 8.6], [-4.77, 5.61, 8.64], [1.59, 2.26, 10.26], [0.0, 3.38, 10.23], [0.0, 0.0, 11.82], [-4.77, 5.62, 11.82], [1.59, 2.25, 13.41], [0.0, 3.37, 13.41], [-3.18, 4.5, 15.0], [-4.77, 5.62, 15.0], [1.59, 2.25, 16.59], [-3.18, 7.87, 16.59], [0.0, 0.0, 18.18], [-4.77, 5.62, 18.18], [1.6, 2.25, 19.77], [0.01, 3.37, 19.76], [0.01, 0.01, 21.36], [-4.75, 5.62, 21.36], [1.63, 2.25, 22.94], [0.02, 3.35, 22.92], [0.08, 0.05, 24.56], [-4.71, 5.66, 24.56], [-1.59, 2.47, 7.27], [0.0, 3.36, 7.05], [0.0, 4.51, 8.6], [1.59, 5.61, 8.64], [-1.59, 2.26, 10.26], [-3.18, 3.38, 10.23], [0.0, 4.5, 11.82], [-1.59, 1.12, 11.82], [-1.59, 2.25, 13.41], [-3.18, 3.37, 13.41], [3.18, 4.5, 15.0], [1.59, 5.62, 15.0], [-1.59, 2.25, 16.59], [0.0, 3.37, 16.59], [0.0, 4.5, 18.18], [-1.59, 1.12, 18.18], [-1.59, 2.25, 19.76], [-3.18, 3.37, 19.77], [0.01, 4.5, 21.34], [1.6, 5.62, 21.34], [-1.58, 2.24, 22.93], [-3.18, 3.35, 22.94], [0.02, 4.49, 24.49], [1.61, 5.61, 24.48], [0.18, 3.99, 36.57], [-3.0, 2.86, 34.67], [0.19, 3.99, 32.76], [-2.99, 2.87, 30.76], [0.31, 3.92, 29.16], [-1.59, 2.02, 26.5], [1.76, 2.72, 26.18], [-3.0, 6.24, 36.57], [-6.18, 5.11, 34.67], [-2.99, 6.24, 32.76], [-6.17, 5.12, 30.76], [-3.0, 6.25, 29.49], [-4.84, 4.23, 27.33], [-1.58, 5.48, 26.64]], "largest_force_eV_per_A": 0.078}, "notes_on_the_results": {"known_limit": "Against measurements of liquid metals on crystals with a gap, this method's works of separation did worse than predicting no change. They are those of ideal, clean faces, and can be many times the measured ones, above all on diamond, SiC and nitrides. Our DFT code often warns that a k-mesh, which is shifted off Γ, lacks the crystal's symmetry. For 107 bulk crystals with that warning, the HSE06 gaps were within 0.1 eV of VASP's. Its effect on the slabs is untested. ", "warnings": ["The joined cell has rearranged, moving an atom of Yb in Yb by 2.3 Å, and another search could end elsewhere."]}, "run_times": ["structure search with the learned potential PET-MAD and D3 (86 atoms): 220 s on 16 vCPUs (AMD EPYC).", "r²SCAN+rVV10 potentials and edges of a bulk crystal in our DFT code (2 atoms): 6 s on 16 vCPUs (AMD EPYC).", "HSE06 band edges of a bulk crystal in our DFT code (2 atoms): 4 s on 16 vCPUs (AMD EPYC).", "r²SCAN+rVV10 relaxation of a slab in our DFT code, 2 runs (14 to 86 atoms): 185 to 1,462 s each on 16 vCPUs (AMD EPYC, Intel Xeon).", "r²SCAN+rVV10 single point of a slab in our DFT code, 2 runs (14 to 86 atoms): 144 to 1,168 s each on 16 vCPUs (AMD EPYC).", "r²SCAN+rVV10 relaxation of a slab in our DFT code (72 atoms): 84 s on 16 vCPUs (AMD EPYC).", "r²SCAN+rVV10 single point of a slab in our DFT code (72 atoms): 62 s on 16 vCPUs (AMD EPYC)."]}